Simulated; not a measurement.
{"material": "Im-3m W(110) on I-42d ZnSiAs₂(110)", "family": "metals on semiconductors and insulators", "design": {"substrate": "ZnSiAs2", "film": "W", "fit": 1}, "method": "One abrupt interface between two stoichiometric slabs in vacuum, at 0 K, with the film strained to the substrate. Indices are on the axes of each space group's standard setting. Each crystal was relaxed beforehand in r²SCAN+rVV10 in VASP. The learned potential PET-MAD ranked its faces and endings, and with D3 chose the arrangement, and but for magnetic metals and some other magnets set the film's thinning and inner displacements and each slab's far face, which DFT holds as they are. r²SCAN+rVV10 in our DFT code (PAW, 480 eV, dipole correction) relaxed up to 6 Å on each side of the interface, and the same atoms of each slab alone, for up to three pairs of endings. The values are those of the pair with the highest work of separation less the cost of its two cuts, which is the potential's less what the bare slabs gain in DFT. Band edges are those of the unstrained bulk crystals in HSE06, plus any spin–orbit shift from r²SCAN in VASP, lined up by the atoms' potentials in each slab's middle, and followed to the interface along any field there.", "check_against_measurements": {"summary": "The barriers were compared with published measurements on 249 pairs, whatever face was measured and with a pair's two barriers related by its measured gap, and were 0.45 eV off for electrons and 0.53 for holes (root mean square), with the largest misses on wide gaps. Their differences between two substrates under one metal beat predicting none, though for electrons only narrowly without the gaps of over 5 eV, but those between two metals on one substrate didn't: they were 0.44 eV off against 0.38, though 70% of those measured at 0.2 eV or more had the right sign. The works were compared with those of 62 pairs, mostly from liquid drops on ceramics or glass and then raised by 28% (the median by which the solid metals' calculated surface energies exceed their liquids' measured surface tensions), and were 0.76 J/m² too high on average, most of all on nitrides, SiC and diamond, and their differences were worse than predicting none (1.04 against 0.54 J/m²). The dipole is unchecked. Where two metals' barriers were calculated to differ by 0.65 eV or more, the measured difference was typically a third of that, so a ranking of metals is the calculation's, and may not hold in real contacts. The 25 electron barriers that were calculated at 0.6 eV or less, with 1.5 eV or more for holes, were 0.5 eV too low on average. About a fifth of the library was added after this comparison: most of its magnets, ordered alloys and semimetals, every crystal of over 24 atoms, and those with Pr, Nd or a noble gas. Eleven electron barriers with those metals, seven of them Cr's, were then 0.77 eV off, or 0.43 without Cr on BN, which was 2.2 eV too low. Three more were stopped unfinished.", "properties": {"electron barrier": {"bar": "missed, with an error in a change of substrate of 0.63 eV, against a bar of 0.40 and 1.31 for predicting no change", "least_change_taken_as_resolved": "0.65 eV"}, "hole barrier": {"bar": "missed, with an error in a change of substrate of 0.80 eV, against a bar of 0.40 and 1.71 for predicting no change", "least_change_taken_as_resolved": "0.8 eV"}}, "failed": {"a barrier's change between two metals on one substrate": "an error of 0.44 eV, against a bar of 0.40 and 0.38 for predicting no change", "work of separation": "an error in a change of 1.04 J/m², against a bar of 0.45 and 0.54 for predicting no change"}}, "warnings": ["Nothing tests how far the two crystals would react in time, or whether this interface could be grown. Other faces, endings or oxygen contents can give very different values."], "caution": "Some of these results are doubtful; see the notes after them.", "substrate": {"formula": "ZnSiAs2", "space_group": "I-42d", "lattice_lengths_A": [5.592, 5.592, 10.902], "face": "(110)", "cells_in_the_ending": 1, "outer_planes_before_relaxing": "ZnSiAs₂, ZnSiAs₂ at 2.0 Å", "on_the_relaxed_bare_face": "each element's outermost atom lies at a depth of 0.0 Å for As, 0.8 Å for Zn and 0.9 Å for Si", "hse06_gap_eV": 1.69, "r2scan_rvv10_gap_without_spin_orbit_coupling_eV": 1.37, "spin_orbit_coupling_included": true, "bare_ionisation_energy_eV": 5.37, "bare_electron_affinity_eV": 3.68}, "film": {"formula": "W", "space_group": "Im-3m", "lattice_lengths_A": [3.159, 3.159, 3.159], "face": "(110)", "cells_in_the_ending": 1, "outer_planes_before_relaxing": "W, W at 2.2 Å", "note": "The lattice lengths are the unstrained crystal's, and the bare levels the strained film's.", "bare_work_function_eV": 4.94}, "fit": "12 cells of W(110) on 2 of ZnSiAs₂(110), with [1-12] along [1-10], in 86.2 Å² and 168 atoms; the film is strained by +2.2% and −0.4% in the plane and −0.5% along its normal", "values": {"electron_barrier_eV": 0.73, "hole_barrier_eV": 0.97, "work_of_separation_J_per_m2": 3.09, "shortest_distance_across_A": 2.39, "interface_dipole_eV": 0.54}, "standard_errors": {}, "definitions": {"electron_barrier_eV": "The substrate's conduction edge less the Fermi level.", "hole_barrier_eV": "The Fermi level less the substrate's valence edge.", "work_of_separation_J_per_m2": "The energy to part the interface into two relaxed slabs, with the film still strained.", "shortest_distance_across_A": "The shortest distance between an atom of the substrate and one of the film.", "interface_dipole_eV": "How far joining raises the film's levels against the substrate's, from where a common vacuum level puts them."}, "search": ["the learned potential PET-MAD, with D3's dispersion, relaxed 32 placings, and has a work of separation of 3.07 J/m² for this one", "ZnSiAs₂ ends, before relaxing and in one cell of its face, in ZnSiAs₂, ZnSiAs₂ at 2.0 Å"], "other_endings": [], "bonding": "shortest distance across 2.39 Å (W–Si, the film's atom first); contacts within 1.17 times their covalent radii and 0.7 Å of both atoms' shortest: W–Si 8.1 per nm² at 2.39–2.90 Å, W–As 13.9 per nm² at 2.46–2.83 Å, W–Zn 8.1 per nm² at 2.63–3.06 Å", "structure": {"cell_A": [[4.643, 6.401, 0.0], [-8.825, 6.401, 0.0], [0.0, 0.0, 50.4]], "symbols": "As Zn Si As As Zn Si As As Zn Si As As Zn Si As As Zn Si As As Zn Si As As Zn Si As As Zn Si As As Zn Si As As Zn Si As As Zn Si As As Zn Si As As Zn Si As As Zn Si As As Zn Si As As Zn Si As As Zn Si As As Zn Si As As Zn Si As As Zn Si As As Zn Si As As Zn Si As As Zn Si As As Zn Si As W W W W W W W W W W W W W W W W W W W W W W W W W W W W W W W W W W W W W W W W W W W W W W W W W W W W W W W W W W W W W W W W W W W W W W W W", "substrate_atoms": 96, "positions_from_the_learned_potential_A": [[1.37, 3.94, 7.58], [-2.8, 9.41, 8.37], [-5.17, 6.02, 8.4], [-3.1, 7.0, 7.88], [-6.55, 7.2, 9.87], [2.26, 3.27, 9.82], [-2.06, 6.39, 9.91], [-4.23, 10.42, 10.01], [-3.14, 7.22, 11.87], [-5.44, 6.41, 11.93], [-3.14, 9.58, 11.93], [1.19, 3.96, 11.94], [-4.27, 10.36, 13.84], [-2.09, 6.4, 13.89], [2.32, 3.2, 13.89], [-6.53, 7.24, 13.94], [1.25, 4.04, 15.82], [-3.14, 9.6, 15.87], [-5.46, 6.4, 15.87], [-3.22, 7.16, 15.92], [-6.59, 7.16, 17.79], [2.32, 3.2, 17.84], [-2.09, 6.4, 17.84], [-4.21, 10.44, 17.89], [-3.16, 7.24, 19.77], [-5.46, 6.4, 19.82], [-3.14, 9.6, 19.82], [1.19, 3.96, 19.87], [-4.27, 10.36, 21.75], [-2.09, 6.4, 21.8], [2.32, 3.2, 21.8], [-6.53, 7.24, 21.85], [1.25, 4.04, 23.72], [-3.14, 9.6, 23.77], [-5.46, 6.4, 23.77], [-3.22, 7.16, 23.82], [-6.56, 7.17, 25.68], [-6.49, 9.56, 25.68], [-2.09, 6.42, 25.76], [-4.24, 10.46, 25.82], [-3.01, 7.3, 27.78], [-5.35, 6.44, 27.63], [-3.06, 9.68, 27.68], [1.1, 3.73, 27.69], [-3.93, 10.09, 29.84], [4.14, 6.63, 29.74], [1.49, 2.85, 29.84], [-6.23, 7.22, 29.74], [-5.36, 3.94, 7.58], [-0.71, 3.01, 8.37], [1.56, 6.02, 8.4], [3.63, 7.0, 7.88], [0.18, 7.2, 9.87], [-4.47, 3.27, 9.82], [-8.79, 6.39, 9.91], [-2.14, 4.02, 10.01], [-1.05, 0.82, 11.87], [1.29, 6.41, 11.93], [-1.05, 3.18, 11.93], [-0.9, 10.36, 11.94], [-2.18, 3.96, 13.84], [4.64, 6.4, 13.89], [0.23, 9.6, 13.89], [0.2, 7.24, 13.94], [-5.49, 4.04, 15.82], [-1.05, 3.2, 15.87], [1.28, 6.4, 15.87], [3.51, 7.16, 15.92], [0.14, 7.16, 17.79], [-4.41, 3.2, 17.84], [4.64, 6.4, 17.84], [-2.12, 4.04, 17.89], [-1.07, 0.84, 19.77], [1.28, 6.4, 19.82], [-1.05, 3.2, 19.82], [-0.9, 10.36, 19.87], [-2.18, 3.96, 21.75], [4.64, 6.4, 21.8], [0.23, 9.6, 21.8], [0.2, 7.24, 21.85], [-5.49, 4.04, 23.72], [-1.05, 3.2, 23.77], [1.28, 6.4, 23.77], [3.51, 7.16, 23.82], [0.14, 7.15, 25.7], [-4.37, 3.18, 25.72], [-8.81, 6.42, 25.74], [-2.14, 4.06, 25.81], [3.44, 7.25, 27.57], [1.26, 6.16, 27.58], [-1.17, 3.24, 27.79], [-5.49, 4.04, 27.7], [-2.02, 4.36, 29.8], [-1.56, 7.57, 29.77], [-0.54, 10.15, 30.01], [0.83, 6.43, 29.96], [3.0, 4.47, 42.82], [1.49, 3.94, 40.69], [3.0, 4.48, 38.48], [1.5, 3.95, 36.26], [3.02, 4.48, 34.06], [1.52, 4.08, 31.9], [-3.62, 9.27, 42.82], [-5.13, 8.74, 40.69], [-3.62, 9.28, 38.48], [-5.13, 8.74, 36.25], [-3.65, 9.28, 34.04], [-5.18, 8.75, 31.68], [-7.45, 5.54, 42.82], [-4.32, 11.41, 40.69], [-7.45, 5.54, 38.48], [-4.31, 11.41, 36.26], [-7.43, 5.53, 34.05], [-4.32, 11.48, 31.89], [-6.64, 8.21, 42.82], [0.68, 1.28, 40.69], [-6.64, 8.21, 38.48], [0.69, 1.28, 36.25], [-6.63, 8.21, 34.02], [0.74, 1.29, 31.82], [-1.41, 7.67, 42.82], [-2.92, 7.14, 40.69], [-1.41, 7.68, 38.48], [-2.92, 7.14, 36.26], [-1.43, 7.66, 34.01], [-3.01, 7.09, 31.93], [-5.24, 3.94, 42.82], [-2.11, 9.81, 40.69], [-5.24, 3.94, 38.48], [-2.11, 9.8, 36.25], [-5.25, 3.91, 34.05], [-2.2, 9.75, 31.78], [-4.43, 6.61, 42.82], [-5.94, 6.08, 40.69], [-4.43, 6.61, 38.48], [-5.94, 6.07, 36.26], [-4.44, 6.6, 34.03], [-5.91, 5.94, 31.85], [0.79, 6.07, 42.82], [-0.72, 5.54, 40.69], [0.8, 6.08, 38.48], [-0.72, 5.55, 36.25], [0.79, 6.11, 34.06], [-0.77, 5.55, 31.77], [-3.04, 2.34, 42.82], [0.1, 8.21, 40.69], [-3.04, 2.34, 38.48], [0.1, 8.21, 36.26], [-3.02, 2.36, 34.03], [0.09, 8.23, 31.79], [-2.22, 5.01, 42.82], [-3.73, 4.48, 40.69], [-2.22, 5.01, 38.48], [-3.73, 4.47, 36.25], [-2.21, 4.99, 34.07], [-3.69, 4.43, 31.82], [-0.83, 0.74, 42.82], [2.3, 6.61, 40.69], [-0.83, 0.74, 38.48], [2.31, 6.62, 36.26], [-0.79, 0.76, 34.08], [2.36, 6.68, 31.91], [-0.02, 3.41, 42.82], [-1.53, 2.88, 40.69], [-0.02, 3.41, 38.48], [-1.52, 2.88, 36.26], [-0.0, 3.43, 34.03], [-1.43, 2.87, 31.83]], "relaxed_positions_A": [[1.37, 3.94, 7.58], [-2.8, 9.41, 8.37], [-5.17, 6.02, 8.4], [-3.1, 7.0, 7.88], [-6.55, 7.2, 9.87], [2.26, 3.27, 9.82], [-2.06, 6.39, 9.91], [-4.23, 10.42, 10.01], [-3.14, 7.22, 11.87], [-5.44, 6.41, 11.93], [-3.14, 9.58, 11.93], [1.19, 3.96, 11.94], [-4.27, 10.36, 13.84], [-2.09, 6.4, 13.89], [2.32, 3.2, 13.89], [-6.53, 7.24, 13.94], [1.25, 4.04, 15.82], [-3.14, 9.6, 15.87], [-5.46, 6.4, 15.87], [-3.22, 7.16, 15.92], [-6.59, 7.16, 17.79], [2.32, 3.2, 17.84], [-2.09, 6.4, 17.84], [-4.21, 10.44, 17.89], [-3.16, 7.24, 19.77], [-5.46, 6.4, 19.82], [-3.14, 9.6, 19.82], [1.19, 3.96, 19.87], [-4.27, 10.36, 21.75], [-2.09, 6.4, 21.8], [2.32, 3.2, 21.8], [-6.53, 7.24, 21.85], [1.25, 4.04, 23.72], [-3.14, 9.6, 23.77], [-5.46, 6.4, 23.77], [-3.22, 7.16, 23.82], [-6.57, 7.15, 25.68], [-6.5, 9.56, 25.7], [-2.09, 6.41, 25.77], [-4.24, 10.45, 25.81], [-3.0, 7.31, 27.79], [-5.33, 6.44, 27.62], [-3.05, 9.68, 27.68], [1.12, 3.74, 27.71], [-3.9, 10.05, 29.88], [4.09, 6.55, 29.78], [1.49, 2.84, 29.86], [-6.28, 7.19, 29.75], [-5.36, 3.94, 7.58], [-0.71, 3.01, 8.37], [1.56, 6.02, 8.4], [3.63, 7.0, 7.88], [0.18, 7.2, 9.87], [-4.47, 3.27, 9.82], [-8.79, 6.39, 9.91], [-2.14, 4.02, 10.01], [-1.05, 0.82, 11.87], [1.29, 6.41, 11.93], [-1.05, 3.18, 11.93], [-0.9, 10.36, 11.94], [-2.18, 3.96, 13.84], [4.64, 6.4, 13.89], [0.23, 9.6, 13.89], [0.2, 7.24, 13.94], [-5.49, 4.04, 15.82], [-1.05, 3.2, 15.87], [1.28, 6.4, 15.87], [3.51, 7.16, 15.92], [0.14, 7.16, 17.79], [-4.41, 3.2, 17.84], [4.64, 6.4, 17.84], [-2.12, 4.04, 17.89], [-1.07, 0.84, 19.77], [1.28, 6.4, 19.82], [-1.05, 3.2, 19.82], [-0.9, 10.36, 19.87], [-2.18, 3.96, 21.75], [4.64, 6.4, 21.8], [0.23, 9.6, 21.8], [0.2, 7.24, 21.85], [-5.49, 4.04, 23.72], [-1.05, 3.2, 23.77], [1.28, 6.4, 23.77], [3.51, 7.16, 23.82], [0.14, 7.15, 25.71], [-4.36, 3.19, 25.73], [-8.83, 6.41, 25.75], [-2.12, 4.06, 25.81], [3.47, 7.24, 27.6], [1.27, 6.15, 27.59], [-1.16, 3.23, 27.81], [-5.48, 4.03, 27.73], [-2.03, 4.41, 29.8], [-1.49, 7.58, 29.77], [-0.55, 10.18, 30.04], [0.87, 6.47, 29.96], [3.01, 4.47, 42.84], [1.5, 3.94, 40.7], [3.01, 4.48, 38.49], [1.5, 3.95, 36.27], [3.01, 4.48, 34.06], [1.5, 4.07, 31.9], [-3.61, 9.28, 42.84], [-5.12, 8.75, 40.7], [-3.61, 9.28, 38.49], [-5.12, 8.74, 36.26], [-3.64, 9.27, 34.06], [-5.18, 8.75, 31.71], [-7.44, 5.54, 42.84], [-4.31, 11.41, 40.7], [-7.44, 5.55, 38.49], [-4.3, 11.41, 36.28], [-7.44, 5.53, 34.05], [-4.33, 11.46, 31.91], [-6.63, 8.21, 42.84], [0.68, 1.28, 40.7], [-6.63, 8.21, 38.49], [0.69, 1.28, 36.27], [-6.63, 8.21, 34.03], [0.72, 1.3, 31.85], [-1.41, 7.68, 42.84], [-2.92, 7.14, 40.7], [-1.41, 7.68, 38.49], [-2.92, 7.14, 36.28], [-1.42, 7.68, 34.02], [-3.0, 7.11, 31.91], [-5.24, 3.94, 42.84], [-2.1, 9.81, 40.7], [-5.24, 3.94, 38.49], [-2.11, 9.8, 36.26], [-5.23, 3.92, 34.07], [-2.19, 9.75, 31.82], [-4.42, 6.61, 42.84], [-5.93, 6.08, 40.7], [-4.42, 6.61, 38.49], [-5.93, 6.08, 36.27], [-4.44, 6.6, 34.04], [-5.87, 5.95, 31.85], [0.8, 6.08, 42.84], [-0.71, 5.54, 40.7], [0.8, 6.08, 38.49], [-0.72, 5.55, 36.27], [0.8, 6.11, 34.07], [-0.76, 5.55, 31.79], [-3.03, 2.34, 42.84], [0.1, 8.21, 40.7], [-3.03, 2.34, 38.49], [0.1, 8.21, 36.27], [-3.01, 2.35, 34.05], [0.09, 8.24, 31.82], [-2.22, 5.01, 42.84], [-3.73, 4.48, 40.7], [-2.22, 5.01, 38.49], [-3.73, 4.48, 36.27], [-2.21, 5.01, 34.07], [-3.67, 4.44, 31.84], [-0.82, 0.74, 42.84], [2.31, 6.61, 40.7], [-0.82, 0.74, 38.49], [2.31, 6.61, 36.27], [-0.79, 0.76, 34.09], [2.35, 6.68, 31.92], [-0.01, 3.41, 42.84], [-1.52, 2.88, 40.7], [-0.01, 3.41, 38.49], [-1.52, 2.88, 36.28], [-0.01, 3.43, 34.04], [-1.45, 2.86, 31.85]], "largest_force_eV_per_A": 0.029}, "notes_on_the_results": {"known_limit": "Against measurements of liquid metals on crystals with a gap, this method's works of separation did worse than predicting no change. They are those of ideal, clean faces, and can be many times the measured ones, above all on diamond, SiC and nitrides. Our DFT code often warns that a k-mesh, which is shifted off Γ, lacks the crystal's symmetry. For 107 bulk crystals with that warning, the HSE06 gaps were within 0.1 eV of VASP's. Its effect on the slabs is untested. ", "warnings": ["The joined cell has rearranged, moving an atom of Zn in ZnSiAs₂ by 1.3 Å, and another search could end elsewhere.", "The crystals have begun to react or mix, and the values include that. These atoms have lost at least half of their shortest bonds to their own crystal, and are bonded to the other: 1 As of ZnSiAs₂ (from Si to W) and 1 Si of ZnSiAs₂ (from As to W)."]}, "run_times": ["structure search with the learned potential PET-MAD and D3 (168 atoms): 358 s on 16 vCPUs (AMD EPYC).", "r²SCAN+rVV10 potentials and edges of a bulk crystal in our DFT code (8 atoms): 8 s on 16 vCPUs (AMD EPYC).", "HSE06 band edges of a bulk crystal in our DFT code (8 atoms): 18 s on 16 vCPUs (Intel Xeon).", "r²SCAN+rVV10 relaxation of a slab in our DFT code, 3 runs (72 to 168 atoms): 85 to 1,335 s each on 16 vCPUs (AMD EPYC, Intel Xeon).", "r²SCAN+rVV10 single point of a slab in our DFT code (168 atoms): 1,054 s on 60 vCPUs (Intel Xeon).", "r²SCAN+rVV10 single point of a slab in our DFT code, 2 runs (72 to 96 atoms): 96 to 151 s each on 16 vCPUs (AMD EPYC, Intel Xeon)."]}